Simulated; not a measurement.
{"formula": "Sc4NiPd", "space_group": "F-43m", "property": "orbital make-up of the electronic states", "method": {"name": "r²SCAN, with Löwdin's projections of the states", "program": "our DFT code", "known_error": "In our tests on 61 crystals, our DFT code and VASP agreed within 0.05 eV on a centre and 1 point on a share nine times in ten, but another choice of orbitals often changes a share by 10 to 60% of itself, and typically moves a centre by 0.1 eV, or by 0.3 for an early metal's d and 0.7 for a metal's p."}, "notes": ["Our DFT code projects the states on free atoms' orbitals, made orthogonal by Löwdin's method, and our own script averages over energy, so counts and shares are approximate.", "A shell's centre is the mean energy of the middle 80% of its filled states, over all its element's atoms, and its marks are the means around their 10% and 90% points. Its count includes its share of the bonds, so a formally empty shell has one too.", "Energies are from the Fermi level, and states are counted down to −12 eV, or −17 for Sc 3d. A shell may have gaps between its marks, so its centre is a mean and needn't be a level. Weight in a distant band can pull a mark far out, and the centre too.", "Densities of states are of both spins, and are converged to about 5%, except beside narrow peaks and in dips. Those at the Fermi level are averaged over about 0.1 eV, so beside a steep edge they take in its tail.", "The rest of the states lies in shells that aren't named, such as most elements' outer s, or in no orbital, as between the atoms. Most metals' empty p shells aren't projected on, so their neighbours' counts and shares take in part of that weight.", "The d shell of Sc is wide enough to take in part of the neighbours' states, so its weight in the filled states and at the Fermi level can be too high."], "structure": {"cell": {"a": 12.274}, "sites": [["Sc", "16e", 0.109, 0.109, 0.109], ["Sc", "24f", 0.314, 0, 0], ["Sc", "24g", 0.5622, 0.25, 0.25], ["Ni", "16e", 0.8969, 0.8969, 0.8969], ["Pd", "16e", 0.3353, 0.3353, 0.3353]], "relaxed_in": "r²SCAN", "starting_structure": "a guess, made by putting other elements into another crystal's structure, and relaxing or resizing it with learned potentials"}, "values": {"filled_shells": {"Sc 3d": {"electrons_per_atom": 1.9, "centre_eV": -1.32, "lower_mark_eV": -3.3, "upper_mark_eV": -0.1}, "Ni 3d": {"electrons_per_atom": 8.9, "centre_eV": -2.18, "lower_mark_eV": -2.6, "upper_mark_eV": -1.5}, "Pd 4d": {"electrons_per_atom": 9.3, "centre_eV": -3.34, "lower_mark_eV": -4.2, "upper_mark_eV": -2.4}}, "states_at_the_fermi_level_per_eV_per_atom": 1.26, "mean_states_per_eV_per_atom_in_ranges_from_the_fermi_level": {"−1.5 to 0 eV": 0.8, "−0.3 to 0 eV": 1.36, "0 to 0.3 eV": 0.72, "0 to 1.5 eV": 1.05}, "shares_at_the_fermi_level_percent": {"Sc 3d": 74, "Ni 3d": 5, "Pd 4d": 1, "the rest": 20}, "states_at_the_fermi_level_per_eV_per_atom_of_its_element": {"Sc 3d": 1.41, "Ni 3d": 0.34, "Pd 4d": 0.093}}, "ground_state": {"method": "r²SCAN", "program": "our DFT code", "energy_above_hull_meV_per_atom": 0, "magnetic_order": "none"}, "notes_on_the_results": {"notes": ["Within 1.5 eV of the Fermi level the density of states, per eV and atom and averaged over about 0.1 eV, is highest (1.82) at +1.25 eV. Within 1.5 eV of the Fermi level it is lowest (0.43) at −0.80 eV."]}, "run_times": {"this_property": ["Our DFT code, r²SCAN single point with density of states (24 atoms, 5×5×5 k-mesh, 10×10×10 k-mesh for the density of states): 49 s on 16 vCPUs (AMD EPYC)."]}}